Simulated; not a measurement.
{"formula": "RaY2PdO5", "space_group": "P4/mbm", "property": "orbital make-up of the electronic states", "method": {"name": "r²SCAN, with Löwdin's projections of the states", "program": "our DFT code", "known_error": "In our tests on 61 crystals, our DFT code and VASP agreed within 0.05 eV on a centre and 1 point on a share nine times in ten, but another choice of orbitals often changes a share by 10 to 60% of itself, and typically moves a centre by 0.1 eV, or by 0.3 for an early metal's d and 0.7 for a metal's p."}, "notes": ["Our DFT code projects the states on free atoms' orbitals, made orthogonal by Löwdin's method, and our own script averages over energy, so counts and shares are approximate.", "A shell's centre is the mean energy of the middle 80% of its filled states, over all its element's atoms, and its marks are the means around their 10% and 90% points. Its count includes its share of the bonds, so a formally empty shell has one too.", "What a shell has below the lowest energy that is counted, as in the 2s bands of N, O and F, is left out, so its count can be short.", "Energies are from the valence-band top, and states are counted down to −12 eV. A shell may have gaps between its marks, so its centre is a mean and needn't be a level. Weight in a distant band can pull a mark far out, and the centre too.", "The shares of the highest filled and the lowest empty state are means over any states that are degenerate with them. Those within 0.3 eV can differ, since a flatter band nearby can outweigh that state.", "The rest of the states lies in shells that aren't named, such as most elements' outer s, or in no orbital, as between the atoms. Most metals' empty p shells aren't projected on, so their neighbours' counts and shares take in part of that weight.", "The empty d shell of Ra is projected on for the shares, and not for the counts.", "The d shells of Ra and Y are wide enough to take in part of the neighbours' states, so their weight in the filled states can be too high.", "The values leave out spin–orbit coupling.", "The remaining notes are on the crystal's structure and ground state.", "Nearly all the compounds of Ra from which the hull is built are copies of like elements' compounds, so a missing competing phase is likelier than usual.", "In our tests on compounds of Rh, Ir, Pd, Pt or Au with oxygen or a halogen, the gap in r²SCAN was typically 30 to 50% narrower than HSE06's, which may itself be too wide."], "values": {"filled_shells": {"Y 4d": {"electrons_per_atom": 1.2, "centre_eV": -2.91, "lower_mark_eV": -5.4, "upper_mark_eV": -1.1}, "Pd 4d": {"electrons_per_atom": 8.6, "centre_eV": -2.4, "lower_mark_eV": -5.1, "upper_mark_eV": -0.3}, "O 2p": {"electrons_per_atom": 5.0, "centre_eV": -2.46, "lower_mark_eV": -4.7, "upper_mark_eV": -0.5}}, "shares_within_0.3_eV_of_the_valence_band_top_percent": {"O 2p": 62, "Pd 4d": 33, "Y 4d": 2, "Ra 6d": 1, "the rest": 2}, "shares_within_0.3_eV_of_the_conduction_band_bottom_percent": {"Pd 4d": 47, "O 2p": 36, "Y 4d": 8, "the rest": 9}, "shares_of_the_highest_filled_state_percent": {"O 2p": 75, "Pd 4d": 22, "Ra 6d": 2, "Y 4d": 1, "the rest": 1}, "shares_of_the_lowest_empty_state_percent": {"Pd 4d": 47, "O 2p": 33, "Y 4d": 9, "Ra 6d": 1, "the rest": 10}}, "structure": {"cell": {"a": 6.57, "c": 5.903}, "sites": [["Ra", "2a", 0, 0, 0], ["Y", "4h", 0.1738, 0.6738, 0.5], ["Pd", "2d", 0, 0.5, 0], ["O", "2b", 0, 0, 0.5], ["O", "8k", 0.3613, 0.8613, 0.2613]], "relaxed_in": "r²SCAN", "starting_structure": "a guess, made by putting other elements into another crystal's structure, with its cell estimated from like compounds, by learned potentials and a fit to DFT's volumes"}, "ground_state": {"method": "r²SCAN", "program": "our DFT code", "energy_above_hull_meV_per_atom": 3, "magnetic_order": "none"}, "run_times": {"this_property": ["Our DFT code, r²SCAN single point with density of states, 2 runs (18 atoms, 80 k-points, 810-point k-mesh for the density of states): 31 to 33 s each on 16 vCPUs (Intel Xeon).", "Of these, the runs added for the analysis of the shells (methods run: r²SCAN) used 8.3 vCPU-minutes.", "Of these, the runs added for the analysis of the band edges (methods run: r²SCAN) used 8.8 vCPU-minutes.", "A calculation may also rest on runs that weren't added for it."]}}